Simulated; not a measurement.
{"material": "P6₃mc InN(11-20) on Pm-3m RbMnF₃(100)", "family": "junctions of semiconductors and insulators", "design": {"substrate": "RbMnF3", "film": "InN", "fit": 1}, "method": "One abrupt interface between two stoichiometric slabs in vacuum, at 0 K, with the film strained to the substrate. Indices are on the axes of each space group's standard setting. Each crystal was relaxed beforehand in r²SCAN+rVV10 in VASP. The learned potential PET-MAD ranked its faces and endings, and with D3 chose the arrangement, and but for magnetic metals and some other magnets set the film's thinning and inner displacements and each slab's far face, which DFT holds as they are. r²SCAN+rVV10 in our DFT code (PAW, 480 eV, dipole correction) relaxed up to 6 Å on each side of the interface, and the same atoms of each slab alone, for up to three pairs of endings. The values are those of the pair with the highest work of separation less the cost of its two cuts, which is the potential's less what the bare slabs gain in DFT. Band edges are those of the unstrained bulk crystals in HSE06, plus any spin–orbit shift from r²SCAN in VASP, lined up by the atoms' potentials in each slab's middle, and followed to the interface along any field there.", "check_against_measurements": {"summary": "The valence offsets were compared with published measurements on 103 pairs, whatever face was measured, and the conduction offsets on 40, many of them derived from measured gaps. They were 0.91 and 0.93 eV off (root mean square). Half of the valence offsets were within 0.38 eV, but 19 missed by over 1 eV, and the worst by 3.9 eV. Sorted afterwards, those with a face that is said to be made neutral by a partly filled plane, or with a warning of a field, did no better than predicting no change, and those with a gap of over 6 eV were about 1.2 eV off. The work and the dipole are unchecked. About a fifth of the library was added after this comparison: most of its magnets, ordered alloys and semimetals, every crystal of over 24 atoms, and those with Pr, Nd or a noble gas.", "properties": {"valence offset": {"bar": "missed, with a mean error in a change of 0.92 eV, against a bar of 0.35 and 1.76 for predicting no change", "least_change_taken_as_resolved": "0.95 eV"}, "conduction offset": {"bar": "missed, with a mean error in a change of 0.70 eV, against a bar of 0.35 and 1.42 for predicting no change", "least_change_taken_as_resolved": "0.95 eV"}}}, "known_limit": "Our DFT code often warns that a k-mesh, which is shifted off Γ, lacks the crystal's symmetry. For 107 bulk crystals with that warning, the HSE06 gaps were within 0.1 eV of VASP's. Its effect on the slabs is untested.", "warnings": ["HSE06 can miss a magnet's gap by over 1 eV. It makes those of iron(III)'s and chromium(III)'s oxides too wide, and those of manganese(II)'s compounds too narrow.", "Nothing tests how far the two crystals would react in time, or whether this interface could be grown. Other faces, endings or oxygen contents can give very different values."], "caution": "Some of these results are doubtful; see the notes after them.", "substrate": {"formula": "RbMnF3", "space_group": "Pm-3m", "lattice_lengths_A": [4.2, 4.2, 4.2], "face": "(100)", "cells_in_the_ending": 1, "outer_planes_before_relaxing": "Mn₂F₄, Rb₂F₂ at 2.1 Å", "on_the_relaxed_bare_face": "each element's outermost atom lies at a depth of 0.0 Å for F, 0.0 Å for Mn and 2.1 Å for Rb", "space_group_note": "The group is that without the spins. The cell was relaxed in a magnetic order of lower symmetry.", "hse06_gap_eV": 5.49, "r2scan_rvv10_gap_without_spin_orbit_coupling_eV": 3.63, "spin_orbit_coupling_included": false, "bare_ionisation_energy_eV": 6.26, "bare_electron_affinity_eV": 0.77}, "film": {"formula": "InN", "space_group": "P6_3mc", "lattice_lengths_A": [3.54, 3.54, 5.723], "face": "(11-20)", "cells_in_the_ending": 1, "outer_planes_before_relaxing": "In₂N₂, In₂N₂ at 1.8 Å", "on_the_relaxed_bare_face": "each element's outermost atom lies at a depth of 0.0 Å for N and 0.2 Å for In", "note": "The lattice lengths are the unstrained crystal's, and the bare levels the strained film's.", "hse06_gap_eV": 0.68, "r2scan_rvv10_gap_without_spin_orbit_coupling_eV": 0.04, "spin_orbit_coupling_included": true, "bare_ionisation_energy_eV": 5.96, "bare_electron_affinity_eV": 5.28}, "fit": "1 cell of InN(11-20) on 1 of RbMnF₃(100), with [1-100] along [011], in 35.3 Å² and 102 atoms; the film is strained by +3.8% and −3.1% in the plane and +0.2% along its normal", "values": {"valence_offset_eV": 1.03, "conduction_offset_eV": -3.77, "work_of_separation_J_per_m2": 1.63, "shortest_distance_across_A": 2.05, "interface_dipole_eV": 0.74, "alignment": "straddling (type I), with the lower conduction edge in InN and the higher valence edge in InN"}, "standard_errors": {}, "definitions": {"valence_offset_eV": "The film's valence edge less the substrate's.", "conduction_offset_eV": "The film's conduction edge less the substrate's.", "work_of_separation_J_per_m2": "The energy to part the interface into two relaxed slabs, with the film still strained.", "shortest_distance_across_A": "The shortest distance between an atom of the substrate and one of the film.", "interface_dipole_eV": "How far joining raises the film's levels against the substrate's, from where a common vacuum level puts them."}, "search": ["the learned potential PET-MAD, with D3's dispersion, relaxed 32 placings of 2 pairs of endings, and has a work of separation of 1.85 J/m² for this one", "RbMnF₃ ends, before relaxing and in one cell of its face, in Mn₂F₄, Rb₂F₂ at 2.1 Å", "InN ends, before relaxing and in one cell of its face, in In₂N₂, In₂N₂ at 1.8 Å", "the potential has no spin, and was given Zn in place of Mn"], "other_endings": ["in the same DFT with RbMnF₃ ending in Rb₂F₂, Mn₂F₄ at 2.1 Å, which ranks 0.96 J/m² behind: valence offset +1.51 eV, conduction offset −3.29 eV, dipole +2.63 eV and work of separation 0.84 J/m², with a bare ionisation energy of 4.84 eV for RbMnF₃ and In–F nearest across (its joined cell's furthest atom, of Rb, moved 0.26 Å)"], "bonding": "shortest distance across 2.05 Å (N–Mn, the film's atom first); contacts within 1.17 times their covalent radii and 0.7 Å of both atoms' shortest: N–Mn 5.7 per nm² at 2.05 Å, In–F 5.7 per nm² at 2.24 Å", "magnetism": ["bulk RbMnF₃ is antiferromagnetic, with 4.6 µB on Mn, which came lowest from 4 collinear starts in VASP's r²SCAN before it was relaxed, by 14 meV for each magnetic atom; longer and non-collinear orders weren't tried, and the real crystal's may differ", "in our DFT code's spheres, which differ from VASP's, its magnetic atoms nearest the interface have 4.1 µB on Mn, against 4.1 µB on Mn at the bare face; inside the slab they have 4.1 to 4.2 µB on Mn", "RbMnF₃'s cells are counted as magnetic ones, and its slab's moments needn't cancel", "RbMnF₃'s edges leave out spin–orbit coupling", "with spins started as in the bulk, the joined cell has 0.0 µB, and its parts 0.0"], "moments_of_the_structures_atoms_bohr_magnetons": [-0.0, 0.05, -0.0, -0.05, 4.03, 0.0, -0.0, -4.03, -0.0, 0.0, 0.0, 0.01, -0.0, -0.01, 4.09, -0.0, -0.0, -4.09, -0.0, 0.0, -0.0, 0.0, -0.0, -0.0, 4.2, -0.0, -0.0, -4.2, 0.0, 0.0, -0.0, -0.0, 0.0, 0.0, 4.19, -0.0, 0.0, -4.19, 0.0, -0.0, -0.0, -0.01, 0.0, 0.01, 4.07, -0.01, 0.01, -4.07, 0.01, -0.01, -0.0, -0.0, -0.0, 0.0, 0.0, -0.0, -0.0, 0.0, 0.0, -0.0, -0.0, 0.0, 0.0, -0.0, -0.0, 0.0, 0.0, -0.0, -0.0, 0.0, 0.0, -0.0, -0.0, 0.0, 0.0, -0.0, -0.0, 0.0, 0.0, -0.0, -0.0, 0.0, 0.0, -0.0, -0.0, 0.0, 0.0, -0.0, -0.0, 0.0, 0.0, -0.0, -0.0, 0.0, 0.0, -0.0, -0.0, 0.0, 0.0, -0.0, -0.0, 0.0], "structure": {"cell_A": [[5.94, 0.0, 0.0], [0.0, 5.94, 0.0], [0.0, 0.0, 56.0]], "symbols": "Rb F Rb F Mn F F Mn F F Rb F Rb F Mn F F Mn F F Rb F Rb F Mn F F Mn F F Rb F Rb F Mn F F Mn F F Rb F Rb F Mn F F Mn F F In In N N In In N N In In N N In In N N In In N N In In N N In In N N In In N N In In N N In In N N In In N N In In N N In In N N", "substrate_atoms": 50, "positions_from_the_learned_potential_A": [[5.94, 2.97, 7.36], [2.97, 2.97, 7.3], [2.97, 0.0, 7.36], [5.94, 0.0, 7.3], [2.97, 2.97, 9.26], [4.45, 1.48, 9.29], [4.46, 4.45, 9.29], [5.94, 5.94, 9.26], [1.48, 4.45, 9.28], [1.49, 1.48, 9.28], [2.97, 0.0, 11.31], [0.0, 5.94, 11.28], [5.94, 2.97, 11.31], [2.97, 2.97, 11.28], [0.0, 0.0, 13.29], [1.48, 4.45, 13.29], [1.48, 1.48, 13.29], [2.97, 2.97, 13.29], [4.45, 1.48, 13.29], [4.45, 4.45, 13.29], [0.0, 2.97, 15.39], [2.97, 2.97, 15.39], [2.97, 0.0, 15.39], [0.0, 0.0, 15.39], [2.97, 2.97, 17.49], [4.45, 1.48, 17.49], [4.45, 4.45, 17.49], [0.0, 0.0, 17.49], [1.48, 4.45, 17.49], [1.48, 1.48, 17.49], [2.97, 0.0, 19.59], [0.0, 0.0, 19.59], [0.0, 2.97, 19.59], [2.97, 2.97, 19.59], [0.02, 0.0, 21.58], [1.49, 4.46, 21.56], [1.48, 1.49, 21.56], [2.95, 2.97, 21.58], [4.46, 1.49, 21.61], [4.45, 4.46, 21.61], [5.91, 2.99, 23.49], [2.78, 2.95, 23.64], [3.01, 0.02, 23.49], [0.19, 5.92, 23.64], [2.96, 3.04, 25.63], [4.55, 1.51, 25.31], [4.36, 4.48, 25.31], [0.0, 0.07, 25.63], [1.01, 3.7, 25.92], [1.96, 0.72, 25.93], [5.24, 3.77, 48.46], [3.66, 0.8, 48.46], [5.5, 5.8, 48.69], [3.4, 2.83, 48.7], [2.45, 3.62, 46.95], [0.51, 0.65, 46.94], [2.5, 5.81, 46.91], [0.46, 2.83, 46.91], [5.44, 3.62, 45.11], [3.46, 0.65, 45.11], [5.47, 5.81, 45.15], [3.43, 2.84, 45.15], [2.48, 3.61, 43.36], [0.48, 0.64, 43.36], [2.49, 5.81, 43.36], [0.47, 2.84, 43.36], [5.45, 3.61, 41.59], [3.44, 0.64, 41.59], [5.46, 5.81, 41.59], [3.44, 2.84, 41.59], [2.48, 3.61, 39.82], [0.48, 0.64, 39.81], [2.49, 5.81, 39.81], [0.47, 2.84, 39.82], [5.45, 3.61, 38.04], [3.44, 0.64, 38.04], [5.46, 5.81, 38.04], [3.44, 2.84, 38.04], [2.48, 3.61, 36.27], [0.48, 0.64, 36.26], [2.49, 5.81, 36.27], [0.47, 2.84, 36.27], [5.45, 3.61, 34.49], [3.44, 0.64, 34.49], [5.46, 5.81, 34.49], [3.44, 2.84, 34.49], [2.48, 3.61, 32.72], [0.48, 0.64, 32.72], [2.49, 5.81, 32.72], [0.47, 2.84, 32.72], [5.44, 3.62, 30.95], [3.45, 0.65, 30.96], [5.46, 5.81, 30.95], [3.44, 2.84, 30.95], [2.47, 3.62, 29.18], [0.49, 0.65, 29.18], [2.48, 5.8, 29.19], [0.48, 2.83, 29.19], [5.41, 3.65, 27.49], [3.5, 0.68, 27.49], [5.43, 5.77, 27.49], [3.47, 2.8, 27.49]], "relaxed_positions_A": [[5.94, 2.97, 7.36], [2.97, 2.97, 7.3], [2.97, 0.0, 7.36], [5.94, 0.0, 7.3], [2.97, 2.97, 9.26], [4.45, 1.48, 9.29], [4.46, 4.45, 9.29], [5.94, 5.94, 9.26], [1.48, 4.45, 9.28], [1.49, 1.48, 9.28], [2.97, 0.0, 11.31], [0.0, 5.94, 11.28], [5.94, 2.97, 11.31], [2.97, 2.97, 11.28], [0.0, 0.0, 13.29], [1.48, 4.45, 13.29], [1.48, 1.48, 13.29], [2.97, 2.97, 13.29], [4.45, 1.48, 13.29], [4.45, 4.45, 13.29], [0.0, 2.97, 15.39], [2.97, 2.97, 15.39], [2.97, 0.0, 15.39], [0.0, 0.0, 15.39], [2.97, 2.97, 17.49], [4.45, 1.48, 17.49], [4.45, 4.45, 17.49], [0.0, 0.0, 17.49], [1.48, 4.45, 17.49], [1.48, 1.48, 17.49], [2.97, 0.0, 19.59], [0.0, 0.0, 19.59], [0.0, 2.97, 19.59], [2.97, 2.97, 19.59], [0.02, 0.01, 21.7], [1.49, 4.47, 21.62], [1.48, 1.5, 21.62], [2.95, 2.98, 21.7], [4.46, 1.5, 21.7], [4.45, 4.47, 21.7], [5.89, 3.01, 23.69], [2.74, 2.96, 23.82], [3.02, 0.04, 23.69], [0.23, 5.92, 23.82], [2.96, 2.97, 25.91], [4.57, 1.54, 25.54], [4.34, 4.51, 25.54], [0.01, 0.0, 25.91], [0.95, 3.69, 26.24], [2.02, 0.72, 26.24], [5.25, 3.74, 48.88], [3.67, 0.77, 48.88], [5.51, 5.76, 49.11], [3.41, 2.79, 49.12], [2.45, 3.58, 47.37], [0.52, 0.61, 47.36], [2.51, 5.77, 47.33], [0.46, 2.8, 47.33], [5.45, 3.59, 45.53], [3.47, 0.62, 45.53], [5.48, 5.78, 45.57], [3.43, 2.81, 45.57], [2.49, 3.58, 43.79], [0.48, 0.61, 43.78], [2.5, 5.77, 43.79], [0.48, 2.8, 43.79], [5.46, 3.58, 42.01], [3.45, 0.61, 42.01], [5.47, 5.77, 42.01], [3.45, 2.8, 42.01], [2.49, 3.58, 40.24], [0.48, 0.61, 40.24], [2.5, 5.77, 40.24], [0.48, 2.8, 40.24], [5.46, 3.58, 38.46], [3.45, 0.61, 38.46], [5.47, 5.77, 38.46], [3.45, 2.8, 38.46], [2.49, 3.58, 36.69], [0.48, 0.61, 36.69], [2.5, 5.77, 36.69], [0.48, 2.8, 36.69], [5.46, 3.58, 34.91], [3.45, 0.61, 34.91], [5.47, 5.77, 34.91], [3.45, 2.8, 34.91], [2.49, 3.58, 33.14], [0.48, 0.61, 33.14], [2.5, 5.77, 33.14], [0.48, 2.8, 33.14], [5.46, 3.58, 31.37], [3.45, 0.61, 31.37], [5.46, 5.77, 31.37], [3.45, 2.8, 31.37], [2.49, 3.59, 29.59], [0.48, 0.62, 29.59], [2.47, 5.76, 29.6], [0.5, 2.79, 29.6], [5.42, 3.64, 27.92], [3.49, 0.67, 27.92], [5.42, 5.76, 27.88], [3.49, 2.79, 27.88]], "largest_force_eV_per_A": 0.014}, "notes_on_the_results": {"warnings": ["r²SCAN all but closes InN's gap, so its edges are less sure."]}, "run_times": ["structure search with the learned potential PET-MAD and D3 (102 atoms): 237 s on 16 vCPUs (Intel Xeon).", "r²SCAN+rVV10 potentials and edges of a bulk crystal in our DFT code, 2 runs (4 to 10 atoms): 4 to 14 s each on 16 vCPUs (AMD EPYC, Intel Xeon).", "HSE06 band edges of a bulk crystal in our DFT code, 2 runs (4 to 10 atoms): 6 to 15 s each on 16 vCPUs (AMD EPYC).", "r²SCAN+rVV10 relaxation of a slab in our DFT code, 5 runs (50 to 102 atoms): 126 to 2,542 s each on 16 vCPUs (AMD EPYC, Intel Xeon).", "r²SCAN+rVV10 single point of a slab in our DFT code, 5 runs (50 to 102 atoms): 41 to 187 s each on 16 vCPUs (AMD EPYC)."]}